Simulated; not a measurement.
{"material": "perovskite BaTiO₃ with 6 Zr for Ti in 8 formula units, with its cations in a quasi-random order, stress-free", "wanted": "its energy against competing phases", "series": ["perovskite ATiO₃ with 6 Zr for Ti in 8 formula units, with its cations in a quasi-random order, stress-free: A changes", "perovskite BaTiO₃ with n times 1 Zr for Ti, with its cations in a quasi-random order, stress-free: the share changes", "perovskite BaTiO₃ with 6 M for Ti in 8 formula units, with its cations in a quasi-random order, stress-free: M changes"], "method": "Plane-wave PAW DFT in VASP 6.6.1 (a patched build, r10), at 0 K and without spin, in a neutral periodic cell, Ba₈Ti₂Zr₆O₂₄. It has a cutoff of 600 eV, mostly the GW potentials, a correction for Pulay stress, and 8 k-points, moved a quarter of a step off Γ. Its cations' order is the one in that cell whose pair correlations are nearest to a random alloy's. The learned potential PET-MAD searched for distortions from 34 shaken starts, and PBEsol relaxed its lowest minimum. As the cell repeats, its remaining Ti atoms form endless rows of sites under 4 Å apart. Each functional relaxed the atoms and the lattice itself, and went on downhill wherever a vibration at Γ was unstable, alone or with a strain, whose stiffness was taken from the learned potential. So only distortions with this cell's period were tried. Each other phase has its own search and relaxations, in a cell and on a k-mesh of its own. HSE06's energies are for the r²SCAN+rVV10 structures, as PBEsol's on a fine k-mesh plus the hybrid's change from it on a coarse one.", "definitions": "A formula unit is that of the undoped host, BaTiO₃, with its share of any added or missing atoms. Energies have no zero-point or thermal part, and no surfaces. A cell's framework is the bonds of the cations on Ti's sites, up to 1.3 times each one's mean length. The cell counts as its phase while it keeps most of the ideal framework's bonds, gains few others, and keeps roughly its shape, so it may be tilted, distorted, or rebuilt around a dopant. Coordinations are Hoppe's effective ones. Other compounds of these elements, which weren't tried, may lie lower.", "known_errors": ["These energies have no check against measurements for such oxides.", "In four cases, finer k-meshes moved these energies by up to 1.5 meV per formula unit (6% of that difference), and HSE06's by up to 4 meV (1% of that one).", "A doped cell is one arrangement, and not an average over them. So the arrangement, and the cell's shape, can decide the sign of a change, and of a trend with the share.", "The learned potential slightly favours polar forms. Of the first 135 cells that were searched again from another seed, two ended lower, by 1 and 4 meV per formula unit. "], "a_formula_unit_could_split_into": {"perovskite BaTiO₃": 0.25, "perovskite BaZrO₃": 0.75}, "its energy over the compounds into which it could split, in meV per formula unit": {"r²SCAN+rVV10": 29.8, "PBEsol": 32.4, "LDA": 39.1, "HSE06": 23.4, "methods_agree_on_the_sign": "yes"}, "each_phase_in_r²SCAN+rVV10": {"perovskite": {"space_group": "P4mm", "a_b_c_A": [4.136, 4.136, 4.183], "volume_per_formula_unit_A3": 71.57, "mean_bond_A_and_coordination": {"Ba": [2.933, 11.9], "Zr": [2.091, 6.0], "Ti": [1.952, 5.0]}, "framework's_bonds": {"ideal": 48, "lost": 0, "new": 0}, "largest_shift_from_an_ideal_site_A": 0.17, "HSE06_gap_eV": 4.27}, "perovskite BaTiO₃": {"space_group": "R3m", "a_b_c_A": [4.005, 4.005, 4.007], "volume_per_formula_unit_A3": 64.27, "mean_bond_A_and_coordination": {"Ba": [2.829, 11.9], "Ti": [1.952, 5.1]}, "framework's_bonds": {"ideal": 24, "lost": 0, "new": 0}, "largest_shift_from_an_ideal_site_A": 0.19, "HSE06_gap_eV": 3.87}, "perovskite BaZrO₃": {"space_group": "I4/mcm", "a_b_c_A": [4.192, 4.197, 4.192], "volume_per_formula_unit_A3": 73.77, "mean_bond_A_and_coordination": {"Ba": [2.96, 11.9], "Zr": [2.098, 6.0]}, "framework's_bonds": {"ideal": 24, "lost": 0, "new": 0}, "largest_shift_from_an_ideal_site_A": 0.1, "HSE06_gap_eV": 4.75}}, "run_times": ["a search with the learned potential PET-MAD, 3 runs (20 to 40 atoms): 70 to 131 s each on 16 vCPUs (AMD EPYC, Intel Xeon).", "PBEsol relaxation in VASP, 2 runs (40 atoms): 472 to 473 s each on 32 vCPUs (AMD EPYC, Intel Xeon).", "PBEsol forces on displaced atoms in VASP, 4 runs (40 atoms): 1,243 to 2,806 s each on 32 vCPUs (AMD EPYC, Intel Xeon).", "r²SCAN+rVV10 relaxation in VASP, 3 runs (40 atoms): 1,479 to 2,197 s each on 32 vCPUs (AMD EPYC, Intel Xeon).", "PBEsol permittivity and Born charges by perturbation theory in VASP, 2 runs (40 atoms): 1,471 to 2,638 s each on 32 vCPUs (AMD EPYC).", "r²SCAN+rVV10 forces on displaced atoms in VASP, 2 runs (40 atoms): 1,041 to 1,358 s each on 32 vCPUs (AMD EPYC).", "r²SCAN+rVV10 relaxation under constant forces in VASP, 2 runs (40 atoms): 1,289 to 2,035 s each on 32 vCPUs (AMD EPYC).", "r²SCAN+rVV10 levels on a fine mesh in VASP (40 atoms): 1,234 s on 32 vCPUs (AMD EPYC).", "PBEsol relaxation under constant forces in VASP (40 atoms): 817 s on 32 vCPUs (AMD EPYC).", "PBEsol levels on a fine mesh in VASP, 2 runs (40 atoms): 714 to 969 s each on 32 vCPUs (AMD EPYC).", "LDA relaxation in VASP (40 atoms): 302 s on 32 vCPUs (Intel Xeon).", "LDA forces on displaced atoms in VASP, 3 runs (40 atoms): 343 to 1,661 s each on 32 vCPUs (AMD EPYC).", "LDA permittivity and Born charges by perturbation theory in VASP (40 atoms): 1,460 s on 32 vCPUs (AMD EPYC).", "LDA relaxation under constant forces in VASP (40 atoms): 535 s on 32 vCPUs (AMD EPYC).", "LDA levels on a fine mesh in VASP (40 atoms): 618 s on 32 vCPUs (AMD EPYC).", "HSE06 single point in VASP, 3 runs (20 to 40 atoms): 317 to 812 s each on 32 vCPUs (AMD EPYC).", "dielectric-dependent hybrid single point in VASP (40 atoms): 868 s on 32 vCPUs (AMD EPYC).", "PBEsol relaxation in VASP, 8 runs (20 atoms): 161 to 1,376 s each on 16 vCPUs (AMD EPYC, Intel Xeon).", "PBEsol forces on displaced atoms in VASP, 3 runs (20 atoms): 767 to 1,087 s each on 16 vCPUs (AMD EPYC).", "r²SCAN+rVV10 relaxation in VASP, 3 runs (20 atoms): 628 to 1,271 s each on 16 vCPUs (AMD EPYC, Intel Xeon).", "PBEsol permittivity and Born charges by perturbation theory in VASP, 2 runs (20 atoms): 784 to 1,120 s each on 16 vCPUs (AMD EPYC, Intel Xeon).", "r²SCAN+rVV10 forces on displaced atoms in VASP, 4 runs (20 atoms): 716 to 1,099 s each on 16 vCPUs (AMD EPYC).", "LDA relaxation in VASP, 2 runs (20 atoms): 174 to 296 s each on 16 vCPUs (AMD EPYC, Intel Xeon).", "LDA forces on displaced atoms in VASP, 2 runs (20 atoms): 508 to 547 s each on 16 vCPUs (AMD EPYC).", "PBEsol levels on a fine mesh in VASP, 2 runs (20 atoms): 147 to 291 s each on 16 vCPUs (AMD EPYC, Intel Xeon)."]}